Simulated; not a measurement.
{"formula": "Sr3BiRhO6", "space_group": "R-3c", "property": "phonon spectrum", "method": {"name": "harmonic phonons by finite displacements in r²SCAN", "program": "The DFT code for the forces and phonopy 4.13 for the interpolation, with our own scripts for the force constants and sums", "known_error": "In our tests of r²SCAN on insulators without moments, the highest optical frequency at Γ, without any longitudinal shift, was typically 1.3% from the measured one (91 crystals) and the entropy at 298 K 1.2% (62), with nine in ten within about 6 and 4%, but one soft polar mode was 30% too low."}, "notes": ["The force constants are from frozen waves at 4 distinct wavevectors, on a superlattice that is at least 13 Å across.", "The LO–TO splitting is from Born charges and ε∞ found by perturbation theory with r²SCAN.", "The optical frequencies at Γ are without the shift of the longitudinal modes.", "The sums over the modes are given whether or not the crystal survives to each temperature, and leave out anharmonicity and thermal expansion.", "An instability between the calculated wavevectors could be missed, as could a weak one to a uniform strain.", "The Debye temperature is that of a Debye spectrum with the same mean frequency, and can lie far from the usual one, which rests on the sound waves.", "The dispersion's lines are in the reciprocal axes of the conventional cell, and run from Γ up to the wave that doubles the primitive cell. A point with * is interpolated, which is least sure for the lowest branches, and can make a real mode imaginary. At ζ = 0 the longitudinal modes have their shift for that direction.", "Wavevectors q are in the reciprocal axes of the conventional cell.", "The vibrations are calculated without spin–orbit coupling, which can shift them with such heavy atoms.", "The remaining notes are on the crystal's structure and ground state.", "With spin–orbit coupling a gap in r²SCAN is usually too narrow, so it needn't be nearer the real one than the gap without."], "structure": {"cell": {"a": 9.733, "c": 11.765}, "sites": [["Sr", "18e", 0.3684, 0, 0.25], ["Bi", "6a", 0, 0, 0.25], ["Rh", "6b", 0, 0, 0], ["O", "36f", 0.0241, 0.1824, 0.3946]], "relaxed_in": "r²SCAN", "starting_structure": "a guess, made by putting other elements into another crystal's structure, and relaxing or resizing it with learned potentials"}, "values": {"has_imaginary_modes": false, "highest_frequency_cm-1": 560, "optical_frequencies_at_gamma_cm-1": [67, 67, 87, 90, 108, 108, 113, 115, 115, 123, 123, 128, 134, 149, 149, 151, 151, 159, 159, 160, 163, 163, 178, 178, 185, 187, 197, 200, 226, 230, 230, 258, 270, 270, 272, 272, 285, 298, 302, 315, 315, 316, 316, 361, 361, 366, 366, 366, 366, 420, 438, 442, 451, 451, 488, 494, 494, 500, 500, 507, 510, 510, 537], "highest_longitudinal_frequency_at_gamma_cm-1": 560, "frequencies_at_zone_boundary_cm-1": {"q = (1/2, 0, 1/2)": [57, 57, 65, 65, 93, 93, 103, 103, 110, 110, 123, 123, 126, 126, 128, 128, 134, 134, 147, 147, 157, 157, 160, 160, 174, 174, 182, 182, 205, 205, 226, 226, 236, 236, 253, 253, 269, 269, 290, 290, 303, 303, 318, 318, 337, 337, 358, 358, 367, 367, 368, 368, 443, 443, 452, 452, 472, 472, 486, 486, 503, 503, 526, 526, 537, 537], "q = (0, 1/2, 1)": [63, 64, 74, 83, 89, 99, 100, 103, 105, 113, 114, 124, 125, 127, 130, 133, 137, 142, 146, 149, 155, 163, 170, 170, 170, 178, 179, 190, 191, 194, 203, 214, 217, 254, 254, 261, 261, 266, 281, 288, 296, 317, 332, 334, 342, 342, 348, 357, 367, 368, 371, 372, 441, 442, 446, 464, 470, 477, 489, 489, 505, 510, 511, 517, 536, 548], "q = (0, 0, 3/2)": [83, 83, 83, 83, 93, 93, 107, 107, 113, 113, 113, 113, 130, 130, 130, 130, 150, 150, 151, 151, 151, 151, 172, 172, 172, 172, 175, 175, 188, 188, 208, 208, 239, 239, 239, 239, 273, 273, 273, 273, 293, 293, 337, 337, 345, 345, 345, 345, 371, 371, 371, 371, 446, 446, 472, 472, 472, 472, 480, 480, 520, 520, 525, 525, 525, 525]}, "dispersion_cm-1": {"(ζ, 0, 0)": {"ζ = 0": [0, 0, 0, 67, 67, 87, 90, 108, 108, 113, 115, 115, 123, 124, 128, 134, 149, 149, 151, 151, 159, 160, 163, 163, 170, 178, 185, 187, 197, 200, 226, 230, 230, 233, 258, 270, 272, 272, 274, 285, 298, 302, 315, 316, 316, 318, 361, 363, 366, 366, 366, 372, 420, 438, 443, 451, 484, 488, 494, 494, 500, 507, 510, 510, 537, 560], "ζ = 3/4*": [64, 68, 69, 75, 86, 101, 105, 105, 106, 109, 117, 118, 121, 125, 138, 138, 139, 144, 150, 150, 158, 160, 166, 167, 170, 172, 180, 187, 192, 198, 198, 213, 230, 244, 253, 257, 273, 276, 279, 286, 307, 308, 326, 332, 337, 343, 350, 355, 359, 370, 371, 376, 434, 448, 452, 467, 467, 483, 483, 490, 504, 509, 515, 518, 534, 545], "ζ = 3/2": [63, 64, 74, 83, 89, 99, 100, 103, 105, 113, 114, 124, 125, 127, 130, 133, 137, 142, 146, 149, 155, 163, 170, 170, 170, 178, 179, 190, 191, 194, 203, 214, 217, 254, 254, 261, 261, 266, 281, 288, 296, 317, 332, 334, 342, 342, 348, 357, 367, 368, 371, 372, 441, 442, 446, 464, 470, 477, 489, 489, 505, 510, 511, 517, 536, 548]}, "(ζ, ζ, 0)": {"ζ = 0": [0, 0, 0, 67, 67, 87, 90, 108, 108, 113, 115, 115, 123, 124, 128, 134, 149, 149, 151, 151, 159, 160, 163, 163, 170, 178, 185, 187, 197, 200, 226, 230, 230, 233, 258, 270, 272, 272, 274, 285, 298, 302, 315, 316, 316, 318, 361, 363, 366, 366, 366, 372, 420, 438, 443, 451, 484, 488, 494, 494, 500, 507, 510, 510, 537, 560], "ζ = 1/3*": [52, 60, 65, 79, 86, 99, 100, 102, 106, 110, 121, 122, 122, 123, 130, 135, 139, 145, 146, 151, 156, 158, 161, 165, 173, 174, 181, 193, 197, 206, 208, 211, 220, 245, 255, 260, 264, 273, 280, 291, 295, 316, 321, 328, 334, 342, 345, 353, 366, 369, 371, 376, 438, 441, 450, 469, 469, 475, 486, 487, 502, 508, 513, 519, 536, 553], "ζ = 1/2": [63, 64, 74, 83, 89, 99, 100, 103, 105, 113, 114, 124, 125, 127, 130, 133, 137, 142, 146, 149, 155, 163, 170, 170, 170, 178, 179, 190, 191, 194, 203, 214, 217, 254, 254, 261, 261, 266, 281, 288, 296, 317, 332, 334, 342, 342, 348, 357, 367, 368, 371, 372, 441, 442, 446, 464, 470, 477, 489, 489, 505, 510, 511, 517, 536, 548]}, "(0, 0, ζ)": {"ζ = 0": [0, 0, 0, 67, 67, 87, 96, 108, 108, 113, 115, 115, 123, 123, 129, 134, 149, 149, 151, 151, 159, 159, 160, 163, 163, 178, 178, 185, 197, 200, 226, 230, 230, 252, 259, 270, 270, 272, 272, 285, 298, 315, 315, 316, 316, 356, 361, 361, 366, 366, 366, 366, 438, 443, 451, 451, 488, 494, 494, 500, 500, 507, 510, 510, 522, 537], "ζ = 3/4*": [58, 58, 71, 76, 76, 102, 106, 106, 109, 114, 114, 115, 116, 116, 125, 143, 147, 147, 153, 155, 155, 160, 160, 166, 166, 181, 181, 184, 189, 201, 204, 228, 236, 236, 252, 252, 277, 288, 288, 303, 303, 305, 328, 328, 328, 354, 354, 357, 359, 359, 373, 373, 432, 454, 454, 454, 460, 483, 483, 500, 503, 503, 518, 528, 528, 531], "ζ = 3/2": [83, 83, 83, 83, 93, 93, 107, 107, 113, 113, 113, 113, 130, 130, 130, 130, 150, 150, 151, 151, 151, 151, 172, 172, 172, 172, 175, 175, 188, 188, 208, 208, 239, 239, 239, 239, 273, 273, 273, 273, 293, 293, 337, 337, 345, 345, 345, 345, 371, 371, 371, 371, 446, 446, 472, 472, 472, 472, 480, 480, 520, 520, 525, 525, 525, 525]}}, "density_of_states": {"bin_width_cm-1": 40, "percent_of_modes": [0, 6, 12, 15, 11, 6, 8, 7, 8, 6, 1, 8, 8, 4]}, "mean_frequency_cm-1": 264, "mean_frequency_by_element_cm-1": {"Sr": 139, "Bi": 108, "Rh": 249, "O": 355}, "debye_temperature_of_the_mean_frequency_K": 507, "widest_gap_cm-1": 41, "branch_groups": [{"branches": 52, "range_cm-1": [0, 379], "kinetic_energy_percent": {"O": 45, "Sr": 34, "Bi": 11}}, {"branches": 14, "range_cm-1": [420, 560], "kinetic_energy_percent": {"O": 90}}], "zero_point_energy_meV_per_atom": 49.1, "vibrational_free_energy_meV_per_atom": {"50 K": 49, "100 K": 47, "200 K": 34, "298 K": 12, "600 K": -94, "1000 K": -293}, "vibrational_entropy_J_per_K_mol_atoms": {"50 K": 2.0, "100 K": 7.1, "200 K": 17.3, "298 K": 25.2, "600 K": 41.2, "1000 K": 53.6}, "isochoric_heat_capacity_J_per_K_mol_atoms": {"50 K": 4.4, "100 K": 10.9, "200 K": 18.2, "298 K": 21.3, "600 K": 23.9, "1000 K": 24.6}, "isochoric_specific_heat_at_298_K_J_per_g_K": 0.349, "mean_on_site_force_constant_N_per_m": {"Sr": 109, "Bi": 189, "Rh": 486, "O": 132}, "rms_displacement_along_one_axis_at_298_K_Å": {"Sr": 0.078, "Bi": 0.073, "Rh": 0.058, "O": 0.087}, "rms_displacement_along_one_axis_at_0_K_Å": {"Sr": 0.039, "Bi": 0.03, "Rh": 0.03, "O": 0.059}, "rms_displacement_by_axis_at_298_K_Å": {"Sr": {"c": 0.079, "perpendicular to c": 0.078}, "Bi": {"c": 0.067, "perpendicular to c": 0.076}, "Rh": {"c": 0.055, "perpendicular to c": 0.059}, "O": {"c": 0.086, "perpendicular to c": 0.087}}}, "ground_state": {"method": "r²SCAN", "program": "dft", "energy_above_hull_meV_per_atom": 0, "magnetic_order": "none"}, "notes_on_the_results": {"notes": ["The zone's boundary is listed only where a wave doubles the cell. The softest mode there has 52% of its kinetic energy on Bi, 30% on Sr and 11% on O, and moves the atoms mostly perpendicular to c. Bi moves furthest.", "The remaining notes are on the crystal's structure and ground state.", "Without spin–orbit coupling, a wide gap in r²SCAN of an oxide of Bi is typically within about 10% of the measured edge of absorption."]}, "run_times": {"this_property": ["r²SCAN single point (22 atoms, 128 k-points): 36 s on 4 vCPUs (AMD EPYC).", "r²SCAN single point, 56 runs: from 20 s (22 atoms, 128 k-points) to 70 s (44 atoms, 64 k-points) on 16 vCPUs (AMD EPYC), summing to 46 min.", "r²SCAN DFPT permittivity and Born charges with their ground state (22 atoms, 54 k-points, further k-points of its own for the field's response): 18 s on 16 vCPUs (AMD EPYC).", "phonopy, phonon spectrum and thermal properties from given force constants (22 atoms): 7 s on 4 vCPUs (Intel Xeon).", "phonopy, phonon density of states from given force constants (22 atoms): 3 s on 4 vCPUs (Intel Xeon).", "phonopy, phonon dispersion from given force constants (22 atoms): 2 s on 4 vCPUs (Intel Xeon).", "Together these used 12 vCPU-hours."]}}